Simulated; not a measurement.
{"reaction": "Ru(CO)4 + Si2H6 → Ru(SiH3)2(CO)4", "what": "Oxidative addition in the gas: the metal inserts into the Si–SiH3 bond of Si2H6.", "about": "One reaction of two uncharged molecules in the gas. The first is a precursor for atomic layer or chemical vapour deposition, a fragment of one or the product of its earlier exchanges, and the other a co-reactant, etchant, by-product or radical that it may meet. Such reactions run where doses overlap, and are only analogues of those on a surface. The reaction was listed by rule, so the same pair may react faster in another way, and its molecules may never have been made. Each is taken as a monomer, though some, such as BH3 and many of Al's, dimerise. Formulas show which atoms are joined, and no multiple bonds.", "method": {"program": "PySCF 2.15.1, in Gaussian basis sets with density fitting. Elements beyond Kr have scalar-relativistic core potentials, and lighter ones no relativity.", "search": "The learned potential OrbMol-v2 searched each molecule's shapes, conformers and spins. It sought the path from random guesses with the bonds half made, and by drawing the free molecules together, and followed each saddle down on both sides. Isomers of one complex are taken to interconvert freely.", "structures": "The lowest few forms of each molecule and the lowest path's saddles were relaxed in ωB97X-D3(BJ), in def2-TZVP with def2-SVP on C and H. So were that path's intermediates, and the reactants' complex and the deepest one where the potential binds them by over 34 kJ/mol, in one whole spin. That functional also gave the harmonic vibrations (by finite differences), the dipoles, the Mayer bond orders and the Hirshfeld charges, whose free atoms are spherical, spin-restricted Hartree–Fock ones.", "energies": "Single points on those structures in def2-TZVPD, with no counterpoise correction. ωB97M-V is the main method, and each molecule has the spin that is lowest in it. Open shells are unrestricted, and so is a singlet saddle, pair's complex or molecule with a partly filled d shell, where ωB97X-D3(BJ) finds that lower. Those states were tested for stability only in that functional, from which the others start. The d⁰ molecules of Cr, Ru and Os were tested too, unless a doubt says otherwise, but are taken as open shells only where all four functionals prefer that by 8 kJ/mol or more, since exact exchange favours it. Other singlet molecules are restricted and untested. r²SCAN has no exact exchange, and usually puts barriers too low. Spin–orbit coupling is left out, but for the levels of free O, OH and halogen atoms, which are from separate first-order PBE0 runs in our DFT code.", "CCSD(T)": "On restricted Hartree–Fock orbitals with a frozen core, in def2-TZVPP, plus MP2's change on going to def2-QZVPP. It isn't extrapolated to a complete basis. Transition metals' outer s and p shells, and the d shells of Ga to Br and In to I, are correlated in these valence bases with no counterpoise correction, which overbinds their saddles and complexes (by up to 26 kJ/mol, or 39%, in a few tests in MP2).", "thermal_terms": "Ideal gases at 1 bar, of rigid rotors with unscaled harmonic vibrations, each in one conformer. The entropy of modes under about 100 cm⁻¹ is damped by Grimme's formula. All the methods share these terms.", "rates": "Transition-state theory from the free reactants over each saddle, with Eckart's tunnelling. That is in series with their meeting, as hard spheres 5 Å across, and with the products' parting, by detailed balance with such a meeting (or for a single product, with its falling apart at kT/h). They're forward rates, in the limit of high pressure, with any complex in a steady state. An error of 10 kJ/mol changes one eightfold at 300 °C. The shared entropies' error can be tenfold too, and isn't in the spread."}, "known_errors": ["Against measurements on small molecules, ωB97M-V missed three of our five marks. Its reaction enthalpies are off by 7 kJ/mol on average (8%) in 27 cases with no transition metal, which passed, and by 20 (24%) in 14 with one, which missed. Its 16 rates of abstraction are off threefold on average, which passed. Its 12 other rates are off twentyfold, and their changes between like cases by 106%, which missed. The worst are its only two of transition metals: Ti(NMe2)4 with NH3 is ten million times too slow, for no known reason, and Fe(CO)4 with H2, which changes spin, 20,000 times too fast. Its 20 activation energies are off by 7 kJ/mol (42%), which missed. In that order CCSD(T), which lacks that Ti case, is off by 6%, 16%, elevenfold, eightfold and 21%. Four more cases have no calculated rate. Nearly all the rates are of silanes and germanes, and none is of Mo, W, Ru, Rh or Ir, nor of an exchange between centres, a silylation, an addition to an oxo or a transfer of O.", "In 47 random cases with a rate, most of them small, a separate search from other random starts gave one over ten times higher in 1 (2%), by 300,000 times, and over ten times lower in 2.", "DFT refines only the potential's lowest saddle for a stage, unless that fails. "], "molecules": {"Ru(CO)4": {"spin": "singlet", "charges_e": ["Ru +0.13"], "dipole_D": 1.3, "symmetry_number": 2}, "Si2H6": {"spin": "singlet", "reacting_bonds": ["Si–Si 2.33 Å, order 0.95"], "charges_e": ["Si +0.20"], "dipole_D": 0.0, "symmetry_number": 6}, "Ru(SiH3)2(CO)4": {"spin": "singlet", "reacting_bonds": ["Ru–Si 2.45 Å, order 0.79"], "charges_e": ["Ru +0.16"], "dipole_D": 2.19, "symmetry_number": 2}}, "the_parted_bond_in_the_product": "Si–Si 3.15 Å, order 0.07", "reaction_enthalpy_at_298_K_kJ_mol": {"ωB97M-V": -199.5, "PW6B95-D3(BJ)": -168.6, "PBE0-D3(BJ)": -179.2, "r²SCAN-D4": -171.2, "CCSD(T)": -186.7, "range": "30.9 kJ/mol, 17% of their mean size", "signs": "agree"}, "of_which_zero_point_kJ_mol": 11.0, "reaction_entropy_at_298_K_J_mol_K": -173.2, "ωB97M-V_reaction_free_energy_at_1_bar_kJ_mol": {"100 °C": -134.5, "200 °C": -116.8, "300 °C": -99.2, "400 °C": -81.7}, "paths": [{"whole_spin": "singlet", "tries": 192, "path": "The lowest found. A lower one may exist.", "stages": [{"saddle_between": "the reactants' complex and the product, by descents in DFT", "imaginary_mode_cm-1": "437i", "enthalpy_over_the_free_reactants_at_298_K_kJ_mol": {"ωB97M-V": -17.2, "PW6B95-D3(BJ)": -17.6, "PBE0-D3(BJ)": -24.5, "r²SCAN-D4": -19.6, "CCSD(T)": -12.4, "range": "12.1 kJ/mol, 66% of their mean size", "signs": "agree"}, "of_which_zero_point_kJ_mol": 5.9, "entropy_at_298_K_J_mol_K": -176.0, "parting": ["Si–Si 2.37 Å, order 0.81"], "forming": ["Ru–Si 2.91 Å, order 0.22", "Ru–Si 2.75 Å, order 0.30"], "charge_on_the_first_reactants_atoms_e": 0.09, "structure_Å": "Ru 0.00 0.00 0.00; C 0.39 1.87 0.29; O 0.50 3.01 0.32; C 1.46 -0.13 -1.29; O 2.31 -0.24 -2.03; C -1.21 -0.64 -1.32; O -1.96 -0.89 -2.14; C -1.46 0.08 1.29; O -2.30 0.09 2.06; Si 0.05 -2.90 0.30; H 0.43 -3.04 -1.12; H -1.41 -2.90 0.51; H 0.54 -4.16 0.95; Si 1.42 -1.59 1.74; H 1.59 -0.11 1.81; H 2.76 -2.15 1.44; H 0.93 -2.02 3.07"}]}], "rates": {"°C": [100, 200, 300, 400], "log10_rate_constant_cm3_per_molecule_and_s": {"ωB97M-V": [-13.3, -13.7, -13.9, -14.0], "PW6B95-D3(BJ)": [-13.2, -13.6, -13.8, -14.0], "PBE0-D3(BJ)": [-12.2, -12.8, -13.2, -13.4], "r²SCAN-D4": [-12.9, -13.4, -13.7, -13.8], "CCSD(T)": [-13.9, -14.2, -14.3, -14.4], "range": [1.7, 1.4, 1.1, 1.0]}, "ωB97M-V_log10_chance_per_collision": [-3.8, -4.2, -4.5, -4.6], "ωB97M-V_limited_at_300_°C_by": "a saddle", "ωB97M-V_tunnelling_factor_at_the_highest_saddle": [1.0, 1.0, 1.0, 1.0]}, "doubts": ["A single product has to lose its energy in collisions, so at a reactor's low pressure the rate can be far lower, or the product may fall apart in another way.", "Some of these results are doubtful; see the notes after them."], "notes_on_the_results": {"doubts": ["Its highest saddle lies below the free reactants in electronic energy, where transition-state theory overstates the rate. No barrier was sought on the way into the complex before it."]}, "run_times": ["search over shapes, conformers and spins, with the learned potential OrbMol-v2, 3 runs (8 to 17 atoms): 16 to 113 s each on 4 vCPUs (AMD EPYC, Intel Xeon).", "ωB97X-D3(BJ) relaxations and vibrations, and single points in four functionals, in PySCF (9 atoms): 677 s on 8 vCPUs (AMD EPYC).", "ωB97X-D3(BJ) relaxations and vibrations, and single points in four functionals, in PySCF (8 atoms): 60 s on 4 vCPUs (AMD EPYC).", "ωB97X-D3(BJ) relaxations and vibrations, and single points in four functionals, in PySCF (17 atoms): 2,993 s on 16 vCPUs (AMD EPYC).", "search for a reaction's path, with the learned potential OrbMol-v2, 2 runs (17 atoms): 326 to 681 s each on 16 vCPUs (Intel Xeon).", "ωB97X-D3(BJ) saddle search and vibrations, and single points in four functionals, in PySCF (17 atoms): 6,270 s on 16 vCPUs (AMD EPYC).", "CCSD(T) in a triple-zeta basis, and MP2 in that and a quadruple-zeta one, in PySCF, 2 runs (17 atoms): 8,963 to 9,699 s each on 32 vCPUs (AMD EPYC).", "CCSD(T) in a triple-zeta basis, and MP2 in that and a quadruple-zeta one, in PySCF (9 atoms): 1,792 s on 16 vCPUs (AMD EPYC).", "CCSD(T) in a triple-zeta basis, and MP2 in that and a quadruple-zeta one, in PySCF (8 atoms): 59 s on 4 vCPUs (AMD EPYC)."]}